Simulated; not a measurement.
{"property": "nucleation of a metal on a surface: a small cluster, flat against heaped", "metal": "Cu", "atoms": 6, "substrate": "Al(111)", "series": ["Cu clusters on Al(111), by the number of atoms", "Clusters of 6 atoms on Al(111), by the metal", "Clusters of 6 Cu atoms, by the substrate"], "slab": "The slab was cut from the bulk crystal, and its lowest 32 atoms are held. Its cell has 64 atoms.", "method": "Plane-wave PAW DFT, with a dipole correction, a 3×3 k-mesh and 0.15 eV of Gaussian smearing, from which the energies are extrapolated to none. r²SCAN+rVV10 (cutoff 450 eV) chose the structures. RPBE (420 eV) and PBEsol (420 eV) relaxed those again wherever they give a value, with no wider search. Each of these has its own lattice constant. In the DFT code each final energy had a search for lower electronic states with collinear spins, which doesn't try every magnetic order. There is no spin–orbit, zero-point or thermal term, and no vibrations were calculated. The free atom is in each method's lowest state, which needn't be the real atom's.", "search": "The learned potentials PET-MAD-S v1.6.0 and PET-OMat-S v1.0.0 (with D3) relaxed 200 random, grown and altered starts, and any that split or came within 4.3 Å of its periodic image was dropped. r²SCAN+rVV10 at 450 eV on a 2×2 k-mesh shifted off Γ began to relax 20 of their low structures, and went on with 8, of which 4 had the full settings. A potential also chose some of the relaxations' steps, but every structure here ends on DFT's own forces (at most 0.06 eV/Å, or 0.08 in the other relaxed methods).", "definitions": "A cluster is heaped if an atom sits on top of others, or stands over 1.2 Å above one and clearly further from the slab, so an upright one counts. Any other is called flat, and can be tilted, puckered or even three-dimensional. Either may be a saddle. One under which a bond of the slab has parted counts apart, as reacted. Reactions, alloying and defects weren't searched for. But for their difference, the energies are of the lower of flat and heaped, and a positive binding is a gain.", "known_errors": "This method missed our own marks against measurements. In r²SCAN+rVV10, dimers' binding on metals had a median error of 47% (0.09 eV; always guessing the measured median gives 34%), too strong in 6 of 14, with the right sign in 10 of 11 changes over 0.1 eV. Lone atoms' binding, nearly all on metals, had a median error of 26% (0.53 eV; always guessing the measured median gives 15%), too strong in 21 of 26, with the right sign in 48 of 62 changes over 0.1 eV. Whether the flat cluster of six is the lower gave the observed wetting in 50 of 59 pairs, and wrongly said 'wets' in 9 and 'does not wet' in 0, while guessing that metals alone are wetted gets 50. No nitride, silica or passivated face was among these. A search of twice the effort from another seed, on 25 random pairs of this sort, ended over 0.1 eV lower for 8 of 129 structures and as much higher for 1 (by at most 1.2 eV, or 11% of that one's binding against free atoms). It found 6 forms that the first hadn't, and missed 3. With a denser mesh (and a metal one layer thicker) or a wider sheet, the binding per atom of 12 clusters of four against free atoms moved by at most 0.09 eV (2%). Heaped less flat moved by at most 0.11 eV (10% of its mean size), but for one case whose new search missed the lowest heap, by 2.0 eV.", "energies_eV": {"heaped less flat, for the whole cluster (positive if flat is lower)": {"r²SCAN+rVV10": 0.64, "RPBE": 0.61, "PBEsol": 0.63}, "binding per atom, against lone adatoms": {"r²SCAN+rVV10": 0.58, "RPBE": 0.39, "PBEsol": 0.53}, "binding of the last atom, against a lone adatom": {"r²SCAN+rVV10": 0.78, "RPBE": 0.53, "PBEsol": 0.7}, "energy per atom over the bulk metal": {"r²SCAN+rVV10": 0.48, "RPBE": 0.2, "PBEsol": 0.39}, "binding per atom, against free atoms": {"r²SCAN+rVV10": 3.66, "RPBE": 2.84, "PBEsol": 3.69}, "binding against two clusters, of 4 and 2 atoms": {"r²SCAN+rVV10": 1.05, "RPBE": 0.71, "PBEsol": 0.93}, "binding against two clusters, of 3 and 3 atoms": {"r²SCAN+rVV10": 0.91, "RPBE": 0.59, "PBEsol": 0.83}}, "agreement_on_the_sign": {"heaped less flat, for the whole cluster (positive if flat is lower)": "all 3 methods agree", "binding per atom, against lone adatoms": "all 3 methods agree"}, "reacted_over_the_lowest_intact_in_r²SCAN+rVV10_eV": 0.36, "structures_in_r²SCAN+rVV10": {"surface_cell_ang": [[11.28, 0.0], [5.64, 9.77]], "flat": {"shape": "planar", "raised_atoms": 0, "distances_between_neighbours_ang": [2.48, 2.48, 2.48, 2.48, 2.48, 2.48, 2.49, 2.49, 2.49], "each_atom's_nearest_in_the_slab_ang": ["Al 2.46, Al 2.53, Al 2.53", "Al 2.46, Al 2.53, Al 2.53", "Al 2.38, Al 2.38, Al 2.57", "Al 2.46, Al 2.52, Al 2.53", "Al 2.38, Al 2.38, Al 2.57", "Al 2.38, Al 2.38, Al 2.57"], "heights_over_the_clean_slab's_highest_atom_but_H_ang": [1.78, 1.78, 1.77, 1.78, 1.77, 1.77], "largest_move_of_a_slab_atom_but_H_ang": 0.22, "atoms'_Hirshfeld_moments_muB": [0.0, 0.0, 0.0, 0.0, 0.0, 0.0], "moment_of_the_cell_muB": 0.0, "work_function_eV": 4.32, "binding_within_the_cluster_lifted_off_and_frozen_eV": 11.8, "binding_of_that_frozen_cluster_to_the_slab_eV": 10.17, "distance_to_its_periodic_image_ang": 6.3, "atoms_from_its_middle_ang": ["Cu 0.00 -1.44 0.00", "Cu 1.25 0.72 0.00", "Cu 2.48 -1.43 0.00", "Cu -1.25 0.72 0.00", "Cu -2.48 -1.43 0.00", "Cu 0.00 2.86 0.00"], "nearest_slab_atoms_ang": ["Al -2.91 0.08 -1.79", "Al 1.52 2.47 -1.79", "Al 2.90 0.08 -1.79", "Al -1.38 -2.56 -1.79", "Al 1.38 -2.56 -1.79", "Al -1.53 2.47 -1.79", "Al 0.00 0.00 -1.99", "Al -4.23 -2.44 -1.59", "Al 0.00 4.88 -1.60", "Al 4.22 -2.44 -1.60"]}, "heaped": {"shape": "three-dimensional", "raised_atoms": 1, "distances_between_neighbours_ang": [2.32, 2.37, 2.37, 2.4, 2.4, 2.52, 2.53, 2.58, 2.76, 2.78], "each_atom's_nearest_in_the_slab_ang": ["Al 2.42, Al 2.44, Al 2.48", "Al 2.42, Al 2.44, Al 2.47", "Al 2.42, Al 2.42, Al 2.46", "Al 2.73", "Al 2.36, Al 2.43, Al 2.69", "Al 2.36, Al 2.43, Al 2.70"], "heights_over_the_clean_slab's_highest_atom_but_H_ang": [1.77, 1.77, 1.71, 2.54, 1.78, 1.78], "largest_move_of_a_slab_atom_but_H_ang": 0.2, "atoms'_Hirshfeld_moments_muB": [0.0, 0.0, 0.0, 0.0, 0.0, 0.0], "moment_of_the_cell_muB": 0.0, "work_function_eV": 4.41, "binding_within_the_cluster_lifted_off_and_frozen_eV": 11.79, "binding_of_that_frozen_cluster_to_the_slab_eV": 9.54, "distance_to_its_periodic_image_ang": 6.8, "atoms_from_its_middle_ang": ["Cu 0.87 1.99 -0.12", "Cu 2.16 -0.24 -0.12", "Cu -1.95 -1.11 -0.18", "Cu -0.07 -0.04 0.65", "Cu 0.60 -2.22 -0.11", "Cu -1.62 1.63 -0.11"], "nearest_slab_atoms_ang": ["Al -2.17 0.40 -2.06", "Al -0.74 -2.07 -2.05", "Al 3.67 0.50 -1.86", "Al 2.27 2.94 -1.86", "Al 2.28 -2.00 -1.86", "Al -0.59 2.98 -1.85", "Al 0.67 0.39 -1.95", "Al -3.53 -2.03 -1.83", "Al 0.80 -4.38 -1.70", "Al -3.40 2.89 -1.70"]}, "reacted": {"shape": "three-dimensional", "distances_between_neighbours_ang": [2.44, 2.45, 2.46, 2.46, 2.54, 2.59], "each_atom's_nearest_in_the_slab_ang": ["Al 2.40, Al 2.40, Al 2.57, Al 2.63", "Al 2.38, Al 2.43, Al 2.56, Al 2.62", "Al 2.39, Al 2.39, Al 2.52", "Al 2.38, Al 2.40, Al 2.55, Al 2.66", "Al 2.39, Al 2.51, Al 2.52, Al 2.62", "Al 2.45, Al 2.47, Al 2.49, Al 2.55, Al 2.71, Al 2.78"], "heights_over_the_clean_slab's_highest_atom_but_H_ang": [1.76, 1.69, 1.95, 1.68, 1.73, -0.5], "slab_bonds_parted": {"Al–Al": 8}, "largest_move_of_a_slab_atom_but_H_ang": 2.06, "atoms'_Hirshfeld_moments_muB": [0.0, 0.0, 0.0, 0.0, 0.0, 0.0], "moment_of_the_cell_muB": 0.0, "work_function_eV": 4.45, "distance_to_its_periodic_image_ang": 4.6, "atoms_from_its_middle_ang": ["Cu 0.92 2.81 0.37", "Cu -0.82 -1.16 0.31", "Cu -2.33 -3.07 0.57", "Cu 3.17 1.83 0.29", "Cu 1.21 0.36 0.35", "Cu -2.14 -0.77 -1.89"], "nearest_slab_atoms_ang": ["Al 4.88 1.87 -1.36", "Al 0.55 -0.84 -1.61", "Al -0.80 -3.25 -1.26", "Al -3.78 -3.00 -1.34", "Al 1.74 1.80 -1.64", "Al 0.44 4.37 -1.39", "Al -3.21 -0.70 0.44", "Al -0.84 -1.61 -3.78", "Al -2.23 0.95 -3.67", "Al -3.68 -1.51 -3.70", "Al -1.01 1.29 -0.39", "Al 2.99 4.31 -0.24", "Al 3.29 -0.49 -1.01", "Al -3.57 1.60 -1.26", "Al -5.20 -0.63 -1.32"]}}, "lone_adatom": {"binding_against_the_free_atom_eV": {"r²SCAN+rVV10": 3.08, "RPBE": 2.45, "PBEsol": 3.16}, "in_r²SCAN+rVV10": {"each_atom's_nearest_in_the_slab_ang": ["Al 2.39, Al 2.39, Al 2.39"], "heights_over_the_clean_slab's_highest_atom_but_H_ang": [1.68], "largest_move_of_a_slab_atom_but_H_ang": 0.1, "atoms'_Hirshfeld_moments_muB": [0.0], "moment_of_the_cell_muB": 0.0, "work_function_eV": 4.08}}, "free_atom's_unpaired_electrons": {"r²SCAN+rVV10": 1.0, "RPBE": 1.0, "PBEsol": 1.0}, "bulk_metal_cohesive_energy_eV": {"r²SCAN+rVV10": 4.14, "RPBE": 3.04, "PBEsol": 4.08}, "clean_slab_in_r²SCAN+rVV10": {"work_function_eV": 4.14}, "other_runs": "Those of the lone adatom, the clean slab and the other references are in this pair's record of two atoms, and each smaller cluster's in its own.", "run_times": ["search for a cluster's structures on the learned potential PET-MAD-S v1.6.0 (70 atoms): 401 s on 8 vCPUs (AMD EPYC).", "search for a cluster's structures on the learned potential PET-OMat-S v1.0.0 (70 atoms): 224 s on 8 vCPUs (AMD EPYC).", "r²SCAN+rVV10 points of a first look at a cluster (first steps chosen on PET-MAD-S v1.6.0, corrected to them), in the DFT code, 12 runs (70 atoms): 39 to 132 s each on 8 vCPUs (AMD EPYC, Intel Xeon).", "r²SCAN+rVV10 points of a first look at a cluster (first steps chosen on PET-OMat-S v1.0.0, corrected to them), in the DFT code, 8 runs (70 atoms): 35 to 58 s each on 8 vCPUs (AMD EPYC, Intel Xeon).", "r²SCAN+rVV10 points that relax a cluster, with the search for lower states (first steps chosen on PET-OMat-S v1.0.0, corrected to them), in the DFT code, 3 runs (70 atoms): 168 to 263 s each on 16 vCPUs (AMD EPYC, Intel Xeon).", "r²SCAN+rVV10 points that relax a cluster, with the search for lower states (first steps chosen on PET-MAD-S v1.6.0, corrected to them), in the DFT code (70 atoms): 206 s on 16 vCPUs (AMD EPYC).", "RPBE points that relax a cluster, with the search for lower states (first steps chosen on PET-OMat-S v1.0.0, corrected to them), in the DFT code (70 atoms): 107 s on 16 vCPUs (Intel Xeon).", "PBEsol points that relax a cluster, with the search for lower states (first steps chosen on PET-OMat-S v1.0.0, corrected to them), in the DFT code (70 atoms): 82 s on 16 vCPUs (AMD EPYC).", "r²SCAN+rVV10 single points of a cluster lifted off its slab, with the search for lower states, in the DFT code, 2 runs (6 atoms): 42 to 77 s each on 8 vCPUs (AMD EPYC, Intel Xeon).", "RPBE points that relax a cluster, with the search for lower states (first steps chosen on PET-MAD-S v1.6.0, corrected to them), in the DFT code (70 atoms): 76 s on 16 vCPUs (AMD EPYC).", "PBEsol points that relax a cluster, with the search for lower states (first steps chosen on PET-MAD-S v1.6.0, corrected to them), in the DFT code (70 atoms): 125 s on 16 vCPUs (AMD EPYC)."]}